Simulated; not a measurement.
{"formula": "Sc3Ir4Al8", "space_group": "Fm-3m", "property": "orbital make-up of the electronic states", "method": {"name": "r²SCAN, with Löwdin's projections of the states", "program": "our DFT code", "known_error": "In our tests on 61 crystals, our DFT code and VASP agreed within 0.05 eV on a centre and 1 point on a share nine times in ten, but another choice of orbitals often changes a share by 10 to 60% of itself, and typically moves a centre by 0.1 eV, or by 0.3 for an early metal's d and 0.7 for a metal's p."}, "notes": ["Our DFT code projects the states on free atoms' orbitals, made orthogonal by Löwdin's method, and our own script averages over energy, so counts and shares are approximate.", "A shell's centre is the mean energy of the middle 80% of its filled states, over all its element's atoms, and its marks are the means around their 10% and 90% points. Its count includes its share of the bonds, so a formally empty shell has one too.", "Energies are from the Fermi level, and states are counted down to −12 eV, or −17 for Sc 3d and Al 3p. A shell may have gaps between its marks, so its centre is a mean and needn't be a level. Weight in a distant band can pull a mark far out, and the centre too.", "Densities of states are of both spins, and are converged to about 5%, except beside narrow peaks and in dips. Those at the Fermi level are averaged over about 0.1 eV, so beside a steep edge they take in its tail.", "The rest of the states lies in shells that aren't named, such as most elements' outer s, or in no orbital, as between the atoms. Most metals' empty p shells aren't projected on, so their neighbours' counts and shares take in part of that weight.", "The d shell of Sc is wide enough to take in part of the neighbours' states, so its weight in the filled states and at the Fermi level can be too high.", "These states are calculated without spin–orbit coupling, which would split Ir 5d."], "values": {"filled_shells": {"Sc 3d": {"electrons_per_atom": 1.9, "centre_eV": -2.28, "lower_mark_eV": -5.5, "upper_mark_eV": -0.2}, "Ir 5d": {"electrons_per_atom": 8.2, "centre_eV": -3.3, "lower_mark_eV": -5.2, "upper_mark_eV": -1.7}, "Al 3p": {"electrons_per_atom": 2.3, "centre_eV": -3.9, "lower_mark_eV": -8.0, "upper_mark_eV": -0.7}}, "states_at_the_fermi_level_per_eV_per_atom": 0.47, "mean_states_per_eV_per_atom_in_ranges_from_the_fermi_level": {"−1.5 to 0 eV": 0.44, "−0.3 to 0 eV": 0.42, "0 to 0.3 eV": 0.41, "0 to 1.5 eV": 0.33}, "shares_at_the_fermi_level_percent": {"Sc 3d": 40, "Al 3p": 30, "Ir 5d": 18, "the rest": 12}, "states_at_the_fermi_level_per_eV_per_atom_of_its_element": {"Sc 3d": 0.95, "Ir 5d": 0.31, "Al 3p": 0.26}}, "structure": {"cell": {"a": 12.344}, "sites": [["Sc", "24e", 0.211, 0, 0], ["Ir", "4a", 0, 0, 0], ["Ir", "4b", 0.5, 0.5, 0.5], ["Ir", "24d", 0, 0.25, 0.25], ["Al", "32f", 0.1641, 0.1641, 0.1641], ["Al", "32f", 0.3793, 0.3793, 0.3793]], "relaxed_in": "r²SCAN", "starting_structure": "a guess, made by putting other elements into another crystal's structure, and relaxing or resizing it with learned potentials"}, "ground_state": {"method": "r²SCAN", "program": "our DFT code", "energy_above_hull_meV_per_atom": 0, "magnetic_order": "none"}, "notes_on_the_results": {"notes": ["Within 1.5 eV of the Fermi level the density of states, per eV and atom and averaged over about 0.1 eV, is highest (0.62) at the upper end of that range. Within 1.5 eV of the Fermi level it is lowest (0.18) at +1.10 eV."]}, "run_times": {"this_property": ["Our DFT code, r²SCAN single point with density of states (30 atoms, 5×5×5 k-mesh, 9×9×9 k-mesh for the density of states): 44 s on 16 vCPUs (AMD EPYC)."]}}